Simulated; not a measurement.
{"material": "Pm-3m ScAl₃(100) on P4₂/mnm TiO₂(100)", "family": "metals on semiconductors and insulators", "design": {"substrate": "TiO2", "film": "ScAl3", "fit": 1}, "method": "One abrupt interface between two stoichiometric slabs in vacuum, at 0 K, with the film strained to the substrate. Indices are on the axes of each space group's standard setting. Each crystal was relaxed beforehand in r²SCAN+rVV10 in VASP. The learned potential PET-MAD ranked its faces and endings, and with D3 chose the arrangement, and but for magnetic metals and some other magnets set the film's thinning and inner displacements and each slab's far face, which DFT holds as they are. r²SCAN+rVV10 in our DFT code (PAW, 480 eV, dipole correction) relaxed up to 6 Å on each side of the interface, and the same atoms of each slab alone, for up to three pairs of endings. The values are those of the pair with the highest work of separation less the cost of its two cuts, which is the potential's less what the bare slabs gain in DFT. Band edges are those of the unstrained bulk crystals in HSE06, plus any spin–orbit shift from r²SCAN in VASP, lined up by the atoms' potentials in each slab's middle, and followed to the interface along any field there.", "check_against_measurements": {"summary": "The barriers were compared with published measurements on 249 pairs, whatever face was measured and with a pair's two barriers related by its measured gap, and were 0.45 eV off for electrons and 0.53 for holes (root mean square), with the largest misses on wide gaps. Their differences between two substrates under one metal beat predicting none, though for electrons only narrowly without the gaps of over 5 eV, but those between two metals on one substrate didn't: they were 0.44 eV off against 0.38, though 70% of those measured at 0.2 eV or more had the right sign. The works were compared with those of 62 pairs, mostly from liquid drops on ceramics or glass and then raised by 28% (the median by which the solid metals' calculated surface energies exceed their liquids' measured surface tensions), and were 0.76 J/m² too high on average, most of all on nitrides, SiC and diamond, and their differences were worse than predicting none (1.04 against 0.54 J/m²). The dipole is unchecked. Where two metals' barriers were calculated to differ by 0.65 eV or more, the measured difference was typically a third of that, so a ranking of metals is the calculation's, and may not hold in real contacts. The 25 electron barriers that were calculated at 0.6 eV or less, with 1.5 eV or more for holes, were 0.5 eV too low on average. About a fifth of the library was added after this comparison: most of its magnets, ordered alloys and semimetals, every crystal of over 24 atoms, and those with Pr, Nd or a noble gas. Eleven electron barriers with those metals, seven of them Cr's, were then 0.77 eV off, or 0.43 without Cr on BN, which was 2.2 eV too low. Three more were stopped unfinished.", "properties": {"electron barrier": {"bar": "missed, with an error in a change of substrate of 0.63 eV, against a bar of 0.40 and 1.31 for predicting no change", "least_change_taken_as_resolved": "0.65 eV"}, "hole barrier": {"bar": "missed, with an error in a change of substrate of 0.80 eV, against a bar of 0.40 and 1.71 for predicting no change", "least_change_taken_as_resolved": "0.8 eV"}}, "failed": {"a barrier's change between two metals on one substrate": "an error of 0.44 eV, against a bar of 0.40 and 0.38 for predicting no change", "work of separation": "an error in a change of 1.04 J/m², against a bar of 0.45 and 0.54 for predicting no change"}}, "known_limit": "Against measurements of liquid metals on crystals with a gap, this method's works of separation did worse than predicting no change. They are those of ideal, clean faces, and can be many times the measured ones, above all on diamond, SiC and nitrides.", "warnings": ["Nothing tests how far the two crystals would react in time, or whether this interface could be grown. Other faces, endings or oxygen contents can give very different values."], "caution": "Some of these results are doubtful; see the notes after them.", "substrate": {"formula": "TiO2", "space_group": "P4_2/mnm", "lattice_lengths_A": [4.587, 4.587, 2.957], "face": "(100)", "cells_in_the_ending": 1, "outer_planes_before_relaxing": "O, Ti at 0.9 Å, O at 1.8 Å, O at 2.3 Å", "on_the_relaxed_bare_face": "each element's outermost atom lies at a depth of 0.0 Å for O and 1.0 Å for Ti", "hse06_gap_eV": 3.37, "r2scan_rvv10_gap_without_spin_orbit_coupling_eV": 2.21, "spin_orbit_coupling_included": false, "bare_ionisation_energy_eV": 8.38, "bare_electron_affinity_eV": 5.0}, "film": {"formula": "ScAl3", "space_group": "Pm-3m", "lattice_lengths_A": [4.079, 4.079, 4.079], "face": "(100)", "cells_in_the_ending": 1, "outer_planes_before_relaxing": "ScAl, Al₂ at 2.0 Å", "on_the_relaxed_bare_face": "each element's outermost atom lies at a depth of 0.0 Å for Sc and 0.1 Å for Al", "note": "The lattice lengths are the unstrained crystal's, and the bare levels the strained film's.", "bare_work_function_eV": 3.72}, "fit": "5 cells of ScAl₃(100) on 6 of TiO₂(100), with [02-1] along [001], in 81.4 Å² and 204 atoms; the film is strained by +0.6% and −2.7% in the plane and +0.9% along its normal", "values": {"electron_barrier_eV": 0.47, "hole_barrier_eV": 2.91, "work_of_separation_J_per_m2": 1.38, "shortest_distance_across_A": 1.85, "interface_dipole_eV": -1.75}, "standard_errors": {"electron_barrier_eV": 0.2, "hole_barrier_eV": 0.2, "interface_dipole_eV": 0.4, "shortest_distance_across_A": 0.04}, "definitions": {"electron_barrier_eV": "The substrate's conduction edge less the Fermi level.", "hole_barrier_eV": "The Fermi level less the substrate's valence edge.", "work_of_separation_J_per_m2": "The energy to part the interface into two relaxed slabs, with the film still strained.", "shortest_distance_across_A": "The shortest distance between an atom of the substrate and one of the film.", "interface_dipole_eV": "How far joining raises the film's levels against the substrate's, from where a common vacuum level puts them.", "standard_errors": "Rough allowances for tied endings, a field in a slab, charge in r²SCAN's bands or a semimetal's gap on the k-mesh. They aren't statistical, and leave out the method's own error."}, "search": ["the learned potential PET-MAD, with D3's dispersion, relaxed 32 placings of 2 pairs of endings, and has a work of separation of 1.65 J/m² for this one", "TiO₂ ends, before relaxing and in one cell of its face, in O, Ti at 0.9 Å, O at 1.8 Å, O at 2.3 Å", "ScAl₃ ends, before relaxing and in one cell of its face, in ScAl, Al₂ at 2.0 Å"], "other_endings": ["in the same DFT with ScAl₃ ending in Al₂, ScAl at 2.0 Å, which ranks 0.03 J/m² behind: electron barrier 0.47 eV, hole barrier 2.91 eV, dipole −1.06 eV and work of separation 1.38 J/m², with a bare work function of 4.41 eV for ScAl₃ and Al–O nearest across (its joined cell's furthest atom, of O, moved 0.80 Å; less sure, for charge in r²SCAN's own bands)", "another pair of endings ties with the first, in this ranking or in the potential's alone, so its values could have come first"], "bonding": "shortest distance across 1.85 Å (Al–O, the film's atom first); contacts within 1.17 times their covalent radii and 0.7 Å of both atoms' shortest: Al–O 6.1 per nm² at 1.85–2.03 Å, Sc–O 11.1 per nm² at 1.95–2.65 Å, Sc–Ti 1.2 per nm² at 2.82 Å", "structure": {"cell_A": [[8.872, 0.0, 0.0], [0.0, 9.175, 0.0], [0.0, 0.0, 43.2]], "symbols": "O Ti O O Ti O O Ti O O Ti O O Ti O O Ti O O Ti O O Ti O O Ti O O Ti O O Ti O O Ti O O Ti O O Ti O O Ti O O Ti O O Ti O O Ti O O Ti O O Ti O O Ti O O Ti O O Ti O O Ti O O Ti O O Ti O O Ti O O Ti O O Ti O O Ti O O Ti O O Ti O O Ti O O Ti O O Ti O O Ti O O Ti O O Ti O O Ti O O Ti O O Ti O O Ti O O Ti O O Ti O O Ti O O Ti O O Ti O O Ti O Al Al Sc Al Al Al Sc Al Al Al Sc Al Al Al Sc Al Al Al Sc Al Al Al Sc Al Al Al Sc Al Al Al Sc Al Al Al Sc Al Al Al Sc Al Al Al Sc Al Al Al Sc Al Al Al Sc Al Al Al Sc Al Al Al Sc Al", "substrate_atoms": 144, "positions_from_the_learned_potential_A": [[8.87, 1.71, 6.66], [1.48, 2.21, 7.63], [0.0, 3.41, 8.41], [1.48, 1.0, 9.0], [8.86, 9.14, 9.88], [1.48, 3.74, 10.77], [0.0, 1.45, 11.28], [1.48, 2.29, 12.19], [0.0, 3.19, 13.09], [1.48, 0.9, 13.58], [0.0, 0.0, 14.48], [1.48, 3.69, 15.38], [0.0, 1.4, 15.88], [1.48, 2.29, 16.78], [0.0, 3.19, 17.67], [1.48, 0.9, 18.17], [0.0, 0.0, 19.07], [1.48, 3.67, 20.0], [0.02, 1.33, 20.58], [1.51, 2.33, 21.33], [8.84, 3.26, 22.22], [1.43, 1.19, 23.19], [8.78, 9.14, 23.44], [1.36, 3.63, 24.68], [8.87, 6.3, 6.66], [1.48, 6.8, 7.63], [0.0, 8.0, 8.41], [1.48, 5.59, 9.0], [8.86, 4.55, 9.88], [1.48, 8.33, 10.77], [0.0, 6.04, 11.28], [1.48, 6.88, 12.19], [0.0, 7.78, 13.09], [1.48, 5.49, 13.58], [0.0, 4.59, 14.48], [1.48, 8.28, 15.38], [0.0, 5.98, 15.88], [1.48, 6.88, 16.78], [0.0, 7.78, 17.67], [1.48, 5.49, 18.17], [0.0, 4.59, 19.07], [1.49, 8.26, 20.01], [0.02, 5.93, 20.57], [1.53, 6.91, 21.36], [8.87, 7.82, 22.26], [1.5, 5.63, 22.99], [0.04, 4.53, 23.45], [1.17, 8.6, 24.91], [2.96, 1.71, 6.66], [4.43, 2.21, 7.63], [2.96, 3.41, 8.41], [4.44, 1.0, 9.0], [2.95, 9.14, 9.88], [4.44, 3.74, 10.77], [2.96, 1.45, 11.28], [4.44, 2.29, 12.19], [2.96, 3.19, 13.09], [4.44, 0.9, 13.58], [2.96, 0.0, 14.48], [4.44, 3.69, 15.38], [2.96, 1.4, 15.88], [4.44, 2.29, 16.78], [2.96, 3.19, 17.67], [4.44, 0.9, 18.17], [2.96, 0.0, 19.07], [4.43, 3.69, 19.98], [2.94, 1.35, 20.57], [4.42, 2.37, 21.32], [2.93, 3.27, 22.27], [4.48, 1.1, 22.83], [3.05, 0.19, 23.59], [4.51, 3.6, 24.4], [2.96, 6.3, 6.66], [4.43, 6.8, 7.63], [2.96, 8.0, 8.41], [4.44, 5.59, 9.0], [2.95, 4.55, 9.88], [4.44, 8.33, 10.77], [2.96, 6.04, 11.28], [4.44, 6.88, 12.19], [2.96, 7.78, 13.09], [4.44, 5.49, 13.58], [2.96, 4.59, 14.48], [4.44, 8.28, 15.38], [2.96, 5.98, 15.88], [4.44, 6.88, 16.78], [2.96, 7.78, 17.67], [4.44, 5.49, 18.17], [2.96, 4.59, 19.07], [4.43, 8.28, 20.03], [2.97, 5.96, 20.57], [4.41, 6.94, 21.39], [2.91, 7.87, 22.43], [4.42, 5.66, 22.97], [3.02, 4.57, 23.64], [4.48, 8.83, 24.91], [5.91, 1.71, 6.66], [7.39, 2.21, 7.63], [5.92, 3.41, 8.41], [7.39, 1.0, 9.0], [5.91, 9.14, 9.88], [7.39, 3.74, 10.77], [5.92, 1.45, 11.28], [7.39, 2.29, 12.19], [5.91, 3.19, 13.09], [7.39, 0.9, 13.58], [5.91, 0.0, 14.48], [7.39, 3.69, 15.38], [5.91, 1.4, 15.88], [7.39, 2.29, 16.78], [5.91, 3.19, 17.67], [7.39, 0.9, 18.17], [5.91, 0.0, 19.07], [7.4, 3.68, 19.96], [5.89, 1.39, 20.5], [7.37, 2.27, 21.26], [5.97, 3.32, 22.21], [7.36, 1.11, 22.87], [5.94, 9.17, 23.52], [7.45, 3.91, 24.78], [5.91, 6.3, 6.66], [7.39, 6.8, 7.63], [5.92, 8.0, 8.41], [7.39, 5.59, 9.0], [5.91, 4.55, 9.88], [7.39, 8.33, 10.77], [5.92, 6.04, 11.28], [7.39, 6.88, 12.19], [5.91, 7.78, 13.09], [7.39, 5.49, 13.58], [5.91, 4.59, 14.48], [7.39, 8.28, 15.38], [5.91, 5.98, 15.88], [7.39, 6.88, 16.78], [5.91, 7.78, 17.67], [7.39, 5.49, 18.17], [5.91, 4.59, 19.07], [7.38, 8.25, 20.01], [5.89, 5.94, 20.57], [7.39, 6.83, 21.29], [5.93, 7.81, 22.33], [7.44, 5.65, 22.98], [5.9, 4.58, 23.54], [7.46, 8.5, 24.73], [5.31, 1.75, 36.54], [2.65, 2.66, 36.54], [4.42, 3.58, 34.41], [3.53, 0.83, 34.48], [5.31, 1.74, 32.38], [2.65, 2.66, 32.38], [4.41, 3.55, 30.31], [3.53, 0.81, 30.32], [5.36, 1.74, 28.28], [2.56, 2.67, 28.22], [4.43, 3.62, 26.35], [3.66, 0.85, 26.35], [7.08, 7.25, 36.54], [4.42, 8.17, 36.54], [6.19, 9.08, 34.41], [5.31, 6.33, 34.48], [7.08, 7.25, 32.38], [4.42, 8.17, 32.38], [6.21, 9.11, 30.31], [5.3, 6.32, 30.36], [7.07, 7.23, 28.33], [4.37, 8.14, 28.34], [6.17, 8.97, 26.36], [5.26, 6.28, 26.52], [1.76, 9.09, 36.54], [7.97, 0.83, 36.54], [0.87, 1.74, 34.41], [8.86, 8.17, 34.48], [1.76, 9.08, 32.38], [7.97, 0.83, 32.38], [0.87, 1.75, 30.34], [8.86, 8.19, 30.31], [1.78, 9.13, 28.22], [8.09, 0.86, 28.16], [1.21, 1.74, 25.63], [8.79, 8.19, 26.25], [3.53, 5.42, 36.54], [0.87, 6.33, 36.54], [2.64, 7.25, 34.41], [1.76, 4.5, 34.48], [3.53, 5.41, 32.38], [0.87, 6.33, 32.38], [2.61, 7.24, 30.35], [1.75, 4.48, 30.31], [3.48, 5.45, 28.33], [0.87, 6.39, 28.2], [2.63, 7.33, 26.09], [1.73, 4.59, 26.28], [8.86, 3.58, 36.54], [6.2, 4.5, 36.54], [7.97, 5.41, 34.41], [7.08, 2.66, 34.48], [8.85, 3.58, 32.38], [6.2, 4.5, 32.38], [8.0, 5.43, 30.32], [7.1, 2.67, 30.35], [8.85, 3.54, 28.18], [6.22, 4.46, 28.33], [7.8, 5.4, 26.28], [7.19, 2.59, 26.14]], "relaxed_positions_A": [[8.87, 1.71, 6.66], [1.48, 2.21, 7.63], [0.0, 3.41, 8.41], [1.48, 1.0, 9.0], [8.86, 9.14, 9.88], [1.48, 3.74, 10.77], [0.0, 1.45, 11.28], [1.48, 2.29, 12.19], [0.0, 3.19, 13.09], [1.48, 0.9, 13.58], [0.0, 0.0, 14.48], [1.48, 3.69, 15.38], [0.0, 1.4, 15.88], [1.48, 2.29, 16.78], [0.0, 3.19, 17.67], [1.48, 0.9, 18.17], [0.0, 0.0, 19.07], [1.48, 3.66, 19.99], [0.03, 1.32, 20.55], [1.48, 2.33, 21.36], [8.84, 3.25, 22.26], [1.42, 1.15, 23.17], [8.76, 9.13, 23.48], [1.39, 3.56, 24.68], [8.87, 6.3, 6.66], [1.48, 6.8, 7.63], [0.0, 8.0, 8.41], [1.48, 5.59, 9.0], [8.86, 4.55, 9.88], [1.48, 8.33, 10.77], [0.0, 6.04, 11.28], [1.48, 6.88, 12.19], [0.0, 7.78, 13.09], [1.48, 5.49, 13.58], [0.0, 4.59, 14.48], [1.48, 8.28, 15.38], [0.0, 5.98, 15.88], [1.48, 6.88, 16.78], [0.0, 7.78, 17.67], [1.48, 5.49, 18.17], [0.0, 4.59, 19.07], [1.49, 8.24, 19.99], [0.01, 5.92, 20.56], [1.54, 6.91, 21.36], [8.89, 7.83, 22.26], [1.53, 5.58, 22.95], [0.07, 4.56, 23.52], [1.16, 8.62, 24.97], [2.96, 1.71, 6.66], [4.43, 2.21, 7.63], [2.96, 3.41, 8.41], [4.44, 1.0, 9.0], [2.95, 9.14, 9.88], [4.44, 3.74, 10.77], [2.96, 1.45, 11.28], [4.44, 2.29, 12.19], [2.96, 3.19, 13.09], [4.44, 0.9, 13.58], [2.96, 0.0, 14.48], [4.44, 3.69, 15.38], [2.96, 1.4, 15.88], [4.44, 2.29, 16.78], [2.96, 3.19, 17.67], [4.44, 0.9, 18.17], [2.96, 0.0, 19.07], [4.42, 3.68, 19.96], [2.93, 1.33, 20.57], [4.42, 2.34, 21.3], [2.95, 3.23, 22.29], [4.52, 1.08, 22.82], [3.07, 0.22, 23.58], [4.55, 3.61, 24.41], [2.96, 6.3, 6.66], [4.43, 6.8, 7.63], [2.96, 8.0, 8.41], [4.44, 5.59, 9.0], [2.95, 4.55, 9.88], [4.44, 8.33, 10.77], [2.96, 6.04, 11.28], [4.44, 6.88, 12.19], [2.96, 7.78, 13.09], [4.44, 5.49, 13.58], [2.96, 4.59, 14.48], [4.44, 8.28, 15.38], [2.96, 5.98, 15.88], [4.44, 6.88, 16.78], [2.96, 7.78, 17.67], [4.44, 5.49, 18.17], [2.96, 4.59, 19.07], [4.44, 8.27, 20.02], [2.99, 5.95, 20.55], [4.4, 6.95, 21.39], [2.91, 7.87, 22.44], [4.42, 5.64, 22.95], [3.03, 4.54, 23.63], [4.41, 8.84, 24.95], [5.91, 1.71, 6.66], [7.39, 2.21, 7.63], [5.92, 3.41, 8.41], [7.39, 1.0, 9.0], [5.91, 9.14, 9.88], [7.39, 3.74, 10.77], [5.92, 1.45, 11.28], [7.39, 2.29, 12.19], [5.91, 3.19, 13.09], [7.39, 0.9, 13.58], [5.91, 0.0, 14.48], [7.39, 3.69, 15.38], [5.91, 1.4, 15.88], [7.39, 2.29, 16.78], [5.91, 3.19, 17.67], [7.39, 0.9, 18.17], [5.91, 0.0, 19.07], [7.41, 3.66, 19.95], [5.9, 1.39, 20.47], [7.39, 2.29, 21.27], [5.96, 3.32, 22.19], [7.34, 1.07, 22.85], [5.94, 9.15, 23.55], [7.41, 3.9, 24.78], [5.91, 6.3, 6.66], [7.39, 6.8, 7.63], [5.92, 8.0, 8.41], [7.39, 5.59, 9.0], [5.91, 4.55, 9.88], [7.39, 8.33, 10.77], [5.92, 6.04, 11.28], [7.39, 6.88, 12.19], [5.91, 7.78, 13.09], [7.39, 5.49, 13.58], [5.91, 4.59, 14.48], [7.39, 8.28, 15.38], [5.91, 5.98, 15.88], [7.39, 6.88, 16.78], [5.91, 7.78, 17.67], [7.39, 5.49, 18.17], [5.91, 4.59, 19.07], [7.38, 8.25, 20.01], [5.91, 5.93, 20.57], [7.4, 6.84, 21.29], [5.94, 7.79, 22.37], [7.46, 5.65, 23.0], [5.91, 4.59, 23.52], [7.47, 8.43, 24.75], [5.29, 1.73, 36.58], [2.63, 2.65, 36.59], [4.4, 3.56, 34.46], [3.51, 0.81, 34.52], [5.29, 1.72, 32.42], [2.63, 2.64, 32.42], [4.4, 3.53, 30.35], [3.51, 0.8, 30.35], [5.35, 1.73, 28.3], [2.54, 2.64, 28.26], [4.36, 3.59, 26.35], [3.66, 0.82, 26.37], [7.06, 7.23, 36.58], [4.4, 8.15, 36.59], [6.17, 9.07, 34.46], [5.29, 6.31, 34.52], [7.06, 7.23, 32.42], [4.4, 8.15, 32.42], [6.19, 9.08, 30.36], [5.28, 6.3, 30.38], [7.05, 7.21, 28.35], [4.36, 8.11, 28.37], [6.18, 8.94, 26.36], [5.21, 6.24, 26.53], [1.74, 9.07, 36.58], [7.95, 0.81, 36.59], [0.85, 1.73, 34.46], [8.84, 8.15, 34.52], [1.74, 9.06, 32.42], [7.95, 0.81, 32.42], [0.84, 1.74, 30.38], [8.85, 8.17, 30.34], [1.76, 9.09, 28.25], [8.06, 0.84, 28.21], [1.21, 1.7, 25.63], [8.8, 8.15, 26.27], [3.51, 5.4, 36.58], [0.85, 6.32, 36.59], [2.62, 7.23, 34.46], [1.74, 4.48, 34.52], [3.51, 5.39, 32.42], [0.85, 6.31, 32.42], [2.61, 7.23, 30.41], [1.73, 4.47, 30.35], [3.45, 5.42, 28.35], [0.85, 6.37, 28.25], [2.61, 7.3, 26.12], [1.67, 4.58, 26.23], [8.84, 3.56, 36.58], [6.18, 4.48, 36.59], [7.95, 5.4, 34.46], [7.06, 2.64, 34.52], [8.84, 3.56, 32.42], [6.18, 4.48, 32.42], [7.97, 5.4, 30.35], [7.08, 2.66, 30.38], [8.83, 3.53, 28.18], [6.18, 4.43, 28.35], [7.78, 5.41, 26.27], [7.17, 2.58, 26.1]], "largest_force_eV_per_A": 0.073}, "notes_on_the_results": {"warnings": ["The Fermi level has reached r²SCAN's own conduction band, whose carriers hold it back, so the barriers are less sure. The edges are read just behind the relaxed atoms."]}, "run_times": ["structure search with the learned potential PET-MAD and D3 (204 atoms): 444 s on 16 vCPUs (AMD EPYC).", "r²SCAN+rVV10 potentials and edges of a bulk crystal in our DFT code (6 atoms): 4 s on 16 vCPUs (AMD EPYC).", "HSE06 band edges of a bulk crystal in our DFT code (6 atoms): 6 s on 16 vCPUs (AMD EPYC).", "r²SCAN+rVV10 relaxation of a slab in our DFT code, 5 runs (60 to 204 atoms): 20 to 497 s each on 16 vCPUs (AMD EPYC, Intel Xeon).", "r²SCAN+rVV10 single point of a slab in our DFT code, 5 runs (60 to 204 atoms): 13 to 843 s each on 16 vCPUs (AMD EPYC, Intel Xeon)."]}